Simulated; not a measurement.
{"material": "R-3m BaSiF₆(11-20) on Fm-3m NaH(100)", "family": "junctions of semiconductors and insulators", "design": {"substrate": "NaH", "film": "BaSiF6", "fit": 1}, "method": "One abrupt interface between two stoichiometric slabs in vacuum, at 0 K, with the film strained to the substrate. Indices are on the axes of each space group's standard setting. Each crystal was relaxed beforehand in r²SCAN+rVV10 in VASP. The learned potential PET-MAD ranked its faces and endings, and with D3 chose the arrangement, and but for magnetic metals and some other magnets set the film's thinning and inner displacements and each slab's far face, which DFT holds as they are. r²SCAN+rVV10 in our DFT code (PAW, 480 eV, dipole correction) relaxed up to 6 Å on each side of the interface, and the same atoms of each slab alone, for up to three pairs of endings. The values are those of the pair with the highest work of separation less the cost of its two cuts, which is the potential's less what the bare slabs gain in DFT. Band edges are those of the unstrained bulk crystals in HSE06, plus any spin–orbit shift from r²SCAN in VASP, lined up by the atoms' potentials in each slab's middle, and followed to the interface along any field there.", "check_against_measurements": {"summary": "The valence offsets were compared with published measurements on 103 pairs, whatever face was measured, and the conduction offsets on 40, many of them derived from measured gaps. They were 0.91 and 0.93 eV off (root mean square). Half of the valence offsets were within 0.38 eV, but 19 missed by over 1 eV, and the worst by 3.9 eV. Sorted afterwards, those with a face that is said to be made neutral by a partly filled plane, or with a warning of a field, did no better than predicting no change, and those with a gap of over 6 eV were about 1.2 eV off. The work and the dipole are unchecked. About a fifth of the library was added after this comparison: most of its magnets, ordered alloys and semimetals, every crystal of over 24 atoms, and those with Pr, Nd or a noble gas.", "properties": {"valence offset": {"bar": "missed, with a mean error in a change of 0.92 eV, against a bar of 0.35 and 1.76 for predicting no change", "least_change_taken_as_resolved": "0.95 eV"}, "conduction offset": {"bar": "missed, with a mean error in a change of 0.70 eV, against a bar of 0.35 and 1.42 for predicting no change", "least_change_taken_as_resolved": "0.95 eV"}}}, "known_limit": "Our DFT code often warns that a k-mesh, which is shifted off Γ, lacks the crystal's symmetry. For 107 bulk crystals with that warning, the HSE06 gaps were within 0.1 eV of VASP's. Its effect on the slabs is untested.", "warnings": ["Nothing tests how far the two crystals would react in time, or whether this interface could be grown. Other faces, endings or oxygen contents can give very different values."], "substrate": {"formula": "NaH", "space_group": "Fm-3m", "lattice_lengths_A": [4.759, 4.759, 4.759], "face": "(100)", "cells_in_the_ending": 1, "outer_planes_before_relaxing": "NaH, NaH at 2.4 Å", "on_the_relaxed_bare_face": "each element's outermost atom lies at a depth of 0.0 Å for H and 0.0 Å for Na", "hse06_gap_eV": 4.9, "r2scan_rvv10_gap_without_spin_orbit_coupling_eV": 4.4, "spin_orbit_coupling_included": false, "bare_ionisation_energy_eV": 5.01, "bare_electron_affinity_eV": 0.11}, "film": {"formula": "BaSiF6", "space_group": "R-3m", "lattice_lengths_A": [7.131, 7.131, 6.939], "face": "(11-20)", "cells_in_the_ending": 1, "outer_planes_before_relaxing": "F₂, BaSiF₂ at 1.2 Å, F₂ at 2.4 Å", "on_the_relaxed_bare_face": "each element's outermost atom lies at a depth of 0.0 Å for F, 1.1 Å for Si and 1.3 Å for Ba", "note": "The lattice lengths are the unstrained crystal's, and the bare levels the strained film's.", "hse06_gap_eV": 10.32, "r2scan_rvv10_gap_without_spin_orbit_coupling_eV": 8.84, "spin_orbit_coupling_included": true, "bare_ionisation_energy_eV": 10.44, "bare_electron_affinity_eV": 0.12}, "fit": "2 cells of BaSiF₆(11-20) on 5 of NaH(100), with [1-10-1] along [001], in 56.6 Å² and 176 atoms; the film is strained by +1.3% and −2.1% in the plane and +0.5% along its normal", "values": {"valence_offset_eV": -5.01, "conduction_offset_eV": 0.41, "work_of_separation_J_per_m2": 0.38, "shortest_distance_across_A": 2.28, "interface_dipole_eV": 0.42, "alignment": "straddling (type I), with the lower conduction edge in NaH and the higher valence edge in NaH"}, "standard_errors": {}, "definitions": {"valence_offset_eV": "The film's valence edge less the substrate's.", "conduction_offset_eV": "The film's conduction edge less the substrate's.", "work_of_separation_J_per_m2": "The energy to part the interface into two relaxed slabs, with the film still strained.", "shortest_distance_across_A": "The shortest distance between an atom of the substrate and one of the film.", "interface_dipole_eV": "How far joining raises the film's levels against the substrate's, from where a common vacuum level puts them."}, "search": ["the learned potential PET-MAD, with D3's dispersion, relaxed 32 placings, and has a work of separation of 0.67 J/m² for this one", "NaH ends, before relaxing and in one cell of its face, in NaH, NaH at 2.4 Å", "BaSiF₆ ends, before relaxing and in one cell of its face, in F₂, BaSiF₂ at 1.2 Å, F₂ at 2.4 Å"], "other_endings": [], "bonding": "shortest distance across 2.28 Å (F–Na, the film's atom first); contacts within 1.17 times their covalent radii and 0.7 Å of both atoms' shortest: F–Na 7.1 per nm² at 2.28–2.46 Å, Ba–H 1.8 per nm² at 2.83 Å", "structure": {"cell_A": [[3.365, 3.365, 0.0], [-10.095, 6.73, 0.0], [0.0, 0.0, 53.76]], "symbols": "Na H Na H Na H Na H Na H Na H Na H Na H Na H Na H Na H Na H Na H Na H Na H Na H Na H Na H Na H Na H Na H Na H Na H Na H Na H Na H Na H Na H Na H Na H Na H Na H Na H Na H Na H Na H Na H Na H Na H Na H F F Ba Si F F F F F F Ba Si F F F F F F Ba Si F F F F F F Ba Si F F F F F F Ba Si F F F F F F Ba Si F F F F F F Ba Si F F F F F F Ba Si F F F F F F Ba Si F F F F F F Ba Si F F F F F F Ba Si F F F F F F Ba Si F F F F", "substrate_atoms": 80, "positions_from_the_learned_potential_A": [[-5.05, 8.41, 7.24], [-6.73, 6.73, 7.22], [-6.72, 6.74, 9.61], [-5.04, 8.42, 9.61], [-5.05, 8.41, 11.98], [-6.73, 10.1, 11.98], [-6.73, 6.73, 14.36], [-5.05, 8.41, 14.36], [-5.05, 8.41, 16.74], [-3.37, 6.73, 16.74], [-6.73, 6.73, 19.12], [-5.05, 8.41, 19.12], [-5.06, 8.4, 21.56], [-6.74, 6.72, 21.45], [-6.67, 6.61, 23.93], [-5.13, 8.45, 23.88], [-1.68, 5.05, 7.24], [-3.37, 3.37, 7.22], [-3.36, 3.37, 9.61], [-1.68, 5.05, 9.61], [-1.68, 5.05, 11.98], [-3.37, 6.73, 11.98], [-3.37, 3.37, 14.36], [-1.68, 5.05, 14.36], [-1.68, 5.05, 16.74], [-0.0, 3.37, 16.74], [-3.37, 3.37, 19.12], [-1.68, 5.05, 19.12], [-1.68, 5.03, 21.55], [-3.37, 3.37, 21.43], [-3.37, 3.36, 23.92], [-1.7, 5.05, 24.38], [-5.05, 5.05, 7.24], [-3.37, 6.73, 7.22], [-3.36, 6.74, 9.61], [-5.04, 5.05, 9.61], [-5.05, 5.05, 11.98], [-6.73, 6.73, 11.98], [-3.37, 6.73, 14.36], [-5.05, 5.05, 14.36], [-5.05, 5.05, 16.74], [-3.37, 3.37, 16.74], [-3.37, 6.73, 19.12], [-5.05, 5.05, 19.12], [-5.05, 5.03, 21.48], [-3.36, 6.71, 21.44], [-3.45, 6.74, 24.02], [-4.98, 4.96, 23.63], [-8.41, 8.41, 7.24], [-0.0, 0.0, 7.22], [-10.09, 6.74, 9.61], [1.69, 1.69, 9.61], [1.68, 1.68, 11.98], [-0.0, 3.37, 11.98], [0.0, 0.0, 14.36], [1.68, 1.68, 14.36], [1.68, 1.68, 16.74], [-6.73, 6.73, 16.74], [0.0, 0.0, 19.12], [1.68, 1.68, 19.12], [-8.4, 8.41, 21.57], [0.0, 0.01, 21.45], [-0.06, 0.1, 23.94], [-8.34, 8.37, 23.94], [-1.68, 1.68, 7.24], [-0.0, 3.37, 7.22], [0.01, 3.37, 9.61], [-1.68, 1.69, 9.61], [-1.68, 1.68, 11.98], [-3.37, 3.37, 11.98], [-0.0, 3.37, 14.36], [-1.68, 1.68, 14.36], [-1.68, 1.68, 16.74], [3.37, 3.37, 16.74], [-0.0, 3.37, 19.12], [-1.68, 1.68, 19.12], [-1.68, 1.69, 21.48], [-0.01, 3.39, 21.44], [0.1, 3.37, 24.09], [-1.75, 1.77, 23.62], [-3.16, 4.52, 46.54], [-5.51, 8.89, 46.53], [-4.32, 6.71, 45.26], [-8.53, 6.71, 45.41], [-6.91, 6.15, 45.4], [-5.1, 3.9, 45.37], [-5.52, 8.94, 44.16], [-3.1, 4.48, 44.18], [-5.59, 6.15, 42.9], [-3.07, 7.26, 42.9], [-6.85, 8.39, 41.76], [-6.01, 5.02, 41.71], [-4.45, 4.38, 41.72], [-7.57, 5.67, 41.71], [-3.08, 7.26, 40.53], [-5.56, 6.15, 40.53], [-3.04, 4.47, 39.32], [-5.61, 8.94, 39.32], [-4.32, 6.71, 38.13], [-8.53, 6.71, 38.13], [-6.97, 6.04, 38.13], [-5.04, 4.0, 38.13], [-5.6, 8.94, 36.94], [-3.04, 4.47, 36.94], [-5.57, 6.15, 35.74], [-3.08, 7.26, 35.73], [-6.84, 8.39, 34.55], [-6.01, 5.02, 34.55], [-4.45, 4.36, 34.55], [-7.56, 5.69, 34.55], [-3.08, 7.26, 33.36], [-5.56, 6.15, 33.36], [-3.04, 4.47, 32.15], [-5.61, 8.94, 32.15], [-4.31, 6.7, 31.02], [-8.52, 6.7, 30.98], [-6.96, 6.06, 30.95], [-5.04, 3.97, 30.95], [-5.58, 8.93, 29.78], [-3.06, 4.47, 29.77], [-5.51, 6.19, 28.44], [-2.91, 7.29, 28.52], [-1.78, 5.03, 27.45], [-6.0, 5.04, 27.28], [-4.4, 4.48, 27.12], [-7.6, 5.62, 27.41], [-3.1, 7.23, 26.17], [-5.78, 6.21, 26.07], [-8.21, 7.88, 46.54], [-0.46, 5.53, 46.53], [0.73, 3.34, 45.26], [-3.48, 3.34, 45.41], [-1.86, 2.78, 45.4], [-0.05, 0.54, 45.37], [-0.47, 5.58, 44.16], [-8.14, 7.85, 44.18], [-0.54, 2.79, 42.9], [1.98, 3.89, 42.9], [-1.8, 5.03, 41.76], [-0.96, 1.66, 41.71], [0.6, 1.01, 41.72], [-2.52, 2.31, 41.71], [1.97, 3.89, 40.53], [-0.51, 2.79, 40.53], [-8.09, 7.83, 39.32], [-0.56, 5.58, 39.32], [0.73, 3.34, 38.13], [-3.48, 3.34, 38.13], [-1.92, 2.68, 38.13], [0.01, 0.64, 38.13], [-0.56, 5.58, 36.94], [-8.09, 7.83, 36.94], [-0.52, 2.79, 35.74], [1.96, 3.89, 35.73], [-1.8, 5.02, 34.55], [-0.96, 1.66, 34.55], [0.6, 1.0, 34.55], [-2.51, 2.32, 34.55], [1.97, 3.89, 33.36], [-0.51, 2.79, 33.36], [-8.09, 7.83, 32.15], [-0.56, 5.58, 32.15], [0.72, 3.34, 31.02], [-3.48, 3.34, 30.98], [-1.92, 2.7, 30.97], [0.01, 0.61, 30.93], [-0.51, 5.57, 29.76], [-8.09, 7.84, 29.79], [-0.71, 2.75, 28.53], [1.87, 3.85, 28.4], [-6.85, 8.39, 27.5], [-0.95, 1.64, 27.28], [0.63, 1.04, 27.46], [-2.54, 2.22, 27.06], [2.22, 3.85, 26.05], [-0.43, 2.82, 26.2]], "relaxed_positions_A": [[-5.05, 8.41, 7.24], [-6.73, 6.73, 7.22], [-6.72, 6.74, 9.61], [-5.04, 8.42, 9.61], [-5.05, 8.41, 11.98], [-6.73, 10.1, 11.98], [-6.73, 6.73, 14.36], [-5.05, 8.41, 14.36], [-5.05, 8.41, 16.74], [-3.37, 6.73, 16.74], [-6.73, 6.73, 19.12], [-5.05, 8.41, 19.12], [-5.06, 8.41, 21.54], [-6.74, 6.73, 21.52], [-6.67, 6.62, 23.92], [-5.13, 8.45, 24.0], [-1.68, 5.05, 7.24], [-3.37, 3.37, 7.22], [-3.36, 3.37, 9.61], [-1.68, 5.05, 9.61], [-1.68, 5.05, 11.98], [-3.37, 6.73, 11.98], [-3.37, 3.37, 14.36], [-1.68, 5.05, 14.36], [-1.68, 5.05, 16.74], [0.0, 3.37, 16.74], [-3.37, 3.37, 19.12], [-1.68, 5.05, 19.12], [-1.68, 5.04, 21.47], [-3.36, 3.36, 21.49], [-3.36, 3.36, 23.87], [-1.69, 5.05, 24.51], [-5.05, 5.05, 7.24], [-3.37, 6.73, 7.22], [-3.36, 6.74, 9.61], [-5.04, 5.05, 9.61], [-5.05, 5.05, 11.98], [-6.73, 6.73, 11.98], [-3.37, 6.73, 14.36], [-5.05, 5.05, 14.36], [-5.05, 5.05, 16.74], [-3.37, 3.37, 16.74], [-3.37, 6.73, 19.12], [-5.05, 5.05, 19.12], [-5.05, 5.03, 21.48], [-3.35, 6.7, 21.52], [-3.43, 6.75, 24.01], [-4.98, 4.96, 23.7], [-8.41, 8.41, 7.24], [-0.0, 0.0, 7.22], [-10.09, 6.74, 9.61], [1.69, 1.69, 9.61], [1.68, 1.68, 11.98], [0.0, 3.37, 11.98], [0.0, 0.0, 14.36], [1.68, 1.68, 14.36], [1.68, 1.68, 16.74], [-6.73, 6.73, 16.74], [0.0, 0.0, 19.12], [1.68, 1.68, 19.12], [-8.4, 8.41, 21.54], [0.01, 0.0, 21.53], [-0.05, 0.1, 23.93], [-8.31, 8.35, 24.14], [-1.68, 1.68, 7.24], [-0.0, 3.37, 7.22], [0.01, 3.37, 9.61], [-1.68, 1.69, 9.61], [-1.68, 1.68, 11.98], [-3.37, 3.37, 11.98], [0.0, 3.37, 14.36], [-1.68, 1.68, 14.36], [-1.68, 1.68, 16.74], [3.37, 3.37, 16.74], [0.0, 3.37, 19.12], [-1.68, 1.68, 19.12], [-1.68, 1.69, 21.49], [-0.0, 3.38, 21.53], [0.08, 3.35, 24.07], [-1.74, 1.76, 23.7], [-3.17, 4.52, 46.51], [-5.51, 8.9, 46.5], [-4.33, 6.72, 45.22], [-8.53, 6.72, 45.37], [-6.91, 6.16, 45.36], [-5.1, 3.91, 45.33], [-5.52, 8.95, 44.13], [-3.1, 4.49, 44.14], [-5.59, 6.16, 42.87], [-3.08, 7.27, 42.86], [-6.85, 8.4, 41.72], [-6.01, 5.03, 41.67], [-4.45, 4.39, 41.68], [-7.57, 5.68, 41.67], [-3.08, 7.27, 40.49], [-5.57, 6.16, 40.49], [-3.05, 4.48, 39.29], [-5.61, 8.95, 39.28], [-4.32, 6.72, 38.09], [-8.53, 6.71, 38.1], [-6.98, 6.05, 38.1], [-5.04, 4.01, 38.09], [-5.61, 8.95, 36.91], [-3.04, 4.48, 36.91], [-5.57, 6.16, 35.7], [-3.09, 7.27, 35.7], [-6.85, 8.4, 34.51], [-6.01, 5.03, 34.51], [-4.45, 4.37, 34.51], [-7.57, 5.69, 34.51], [-3.08, 7.27, 33.32], [-5.57, 6.16, 33.32], [-3.05, 4.48, 32.12], [-5.61, 8.95, 32.11], [-4.32, 6.71, 30.91], [-8.53, 6.71, 30.93], [-6.97, 6.06, 30.93], [-5.04, 3.99, 30.94], [-5.6, 8.94, 29.75], [-3.06, 4.48, 29.74], [-5.54, 6.19, 28.46], [-2.93, 7.28, 28.55], [-1.79, 5.04, 27.34], [-6.03, 5.04, 27.31], [-4.42, 4.48, 27.16], [-7.62, 5.61, 27.43], [-3.12, 7.22, 26.21], [-5.79, 6.2, 26.11], [-8.21, 7.89, 46.51], [-0.46, 5.54, 46.5], [0.72, 3.35, 45.22], [-3.48, 3.35, 45.37], [-1.87, 2.79, 45.36], [-0.05, 0.55, 45.33], [-0.48, 5.58, 44.13], [-8.15, 7.85, 44.14], [-0.54, 2.8, 42.87], [1.97, 3.9, 42.86], [-1.8, 5.03, 41.72], [-0.96, 1.67, 41.67], [0.6, 1.02, 41.68], [-2.52, 2.31, 41.67], [1.96, 3.9, 40.49], [-0.52, 2.79, 40.49], [-8.09, 7.84, 39.29], [-0.56, 5.58, 39.28], [0.72, 3.35, 38.09], [-3.48, 3.35, 38.1], [-1.93, 2.69, 38.1], [0.01, 0.65, 38.09], [-0.56, 5.58, 36.91], [-8.09, 7.84, 36.91], [-0.52, 2.79, 35.7], [1.96, 3.9, 35.7], [-1.8, 5.03, 34.51], [-0.96, 1.67, 34.51], [0.6, 1.01, 34.51], [-2.52, 2.33, 34.51], [1.96, 3.9, 33.32], [-0.52, 2.79, 33.32], [-8.09, 7.84, 32.12], [-0.56, 5.58, 32.11], [0.72, 3.35, 30.91], [-3.48, 3.35, 30.94], [-1.92, 2.71, 30.96], [0.01, 0.63, 30.91], [-0.52, 5.58, 29.73], [-8.07, 7.85, 29.76], [-0.7, 2.77, 28.57], [1.89, 3.87, 28.44], [-6.86, 8.39, 27.36], [-0.94, 1.66, 27.31], [0.64, 1.06, 27.49], [-2.53, 2.25, 27.11], [2.22, 3.88, 26.1], [-0.41, 2.85, 26.25]], "largest_force_eV_per_A": 0.087}, "run_times": ["structure search with the learned potential PET-MAD and D3 (176 atoms): 431 s on 16 vCPUs (Intel Xeon).", "r²SCAN+rVV10 potentials and edges of a bulk crystal in our DFT code, 2 runs (2 to 8 atoms): 5 to 7 s each on 16 vCPUs (AMD EPYC, Intel Xeon).", "HSE06 band edges of a bulk crystal in our DFT code, 2 runs (2 to 8 atoms): 4 to 8 s each on 16 vCPUs (AMD EPYC).", "r²SCAN+rVV10 relaxation of a slab in our DFT code, 3 runs (80 to 176 atoms): 42 to 700 s each on 16 vCPUs (AMD EPYC, Intel Xeon).", "r²SCAN+rVV10 single point of a slab in our DFT code, 3 runs (80 to 176 atoms): 21 to 187 s each on 16 vCPUs (AMD EPYC)."]}